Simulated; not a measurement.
{"series": "Wet etching by HF with H₃O⁺, with 3 further water molecules: Ge–GeH₃, with H or OH on the centre", "what_changes": "the number of OH groups on the centre", "about": "These values are gathered from the members' own records, and the series may have further members that aren't given here. A pair of members is compared in the methods that have both. The methods disagree on it if two put it in opposite orders, each by more than any stated margin, and it's otherwise too close to tell if one is within that margin. Signs are counted likewise. A percentage is null where the mean size is within the margin. Agreement between methods doesn't show that they're right.", "quantities": [{"quantity": "the free-energy barrier at 25 °C, in kJ/mol, as the largest rise from the separate reactants, their complex or an intermediate", "methods_and_checks": ["Each cluster is a free molecule, whose name gives the bond that breaks after a dash, or as atoms 1 and 2 of its SMILES, and one step's rate isn't a film's etch rate. The functionals' values are def2-TZVPD single points by PySCF 2.15.1, in SMD water unless another continuum is named, on B3LYP-D4's structures, which a learned potential proposed, and with B3LYP-D4's vibrations. Any CCSD(T) is Psi4 1.11's DLPNO, with MP2's correction to the basis limit and ωB97M-V's solvation. The separate reactants are the cluster alone, and the etchant with its waters, each at 1 mol/L but for water, which is pure. Every method's barrier is along the path whose top is the lowest found by ωB97M-V, though it may start from a minimum beside that path, and every method's highest free energy is on that same path, which needn't be the lowest by the other methods. These calculations missed their check against measurements. ωB97M-V's barriers are 13 kJ/mol (17%) off on average for molecules in water, and order 49 of 53 clearly different pairs rightly, but its differences are about as far off as the measured ones are large. Against films' etch rates it's 27 kJ/mol (30%) off for Si, Ge and their compounds, and 44 (54%) too low for metals' oxides. It orders only 24 of 35 clear pairs of films rightly, and wrongly makes nitride faster than silica in dilute HF, and Ge slower than Si in H₂O₂.", "The etchant's parts start together, and the cost of bringing them together from a dilute bath is left out."], "members": [{"member": "GeH₂(OH)–GeH₃", "note": "Direct. Its zero leaves out the coming together of HF and H₃O⁺ from a dilute bath, whose free energy is +21 kJ/mol by ωB97M-V at 1 mol/L, from three waters round each.", "ωB97M-V": 153.9, "PBE0-D3(BJ)": 155.5, "r²SCAN-D4": 148.8, "LC-ωPBE-D3(BJ)": 169.5, "ωB97M-V in C-PCM": 177.8}, {"member": "GeH(OH)₂–GeH₃", "note": "Associative. Its zero leaves out the coming together of HF and H₃O⁺ from a dilute bath, whose free energy is +21 kJ/mol by ωB97M-V at 1 mol/L, from three waters round each.", "ωB97M-V": 158.7, "PBE0-D3(BJ)": 158.8, "r²SCAN-D4": 153.7, "LC-ωPBE-D3(BJ)": 176.8, "ωB97M-V in C-PCM": 181.1}, {"member": "Ge(OH)₃–GeH₃", "note": "Associative. Its zero leaves out the coming together of HF and H₃O⁺ from a dilute bath, whose free energy is +21 kJ/mol by ωB97M-V at 1 mol/L, from three waters round each.", "ωB97M-V": 175.8, "PBE0-D3(BJ)": 174.2, "r²SCAN-D4": 170.8, "LC-ωPBE-D3(BJ)": 195.3, "ωB97M-V in C-PCM": 206.3}], "agreement": {"margin": 4.0, "all methods": {"on_each_member's_sign": {"agree": 3, "disagree": 0}, "on_each_pair's_order": {"agree": 2, "disagree": 0, "too_close_to_tell": 1}}, "PBE0-D3(BJ) against ωB97M-V": {"on_each_member's_sign": {"agree": 3, "disagree": 0}, "on_each_pair's_order": {"agree": 2, "disagree": 0, "too_close_to_tell": 1}, "mean_difference": 0.0333, "mean_absolute_difference_as_percent_of_the_mean_size": 0.7, "mean_absolute_difference_in_changes_between_members_as_percent_of_their_mean_size": 14.6}, "r²SCAN-D4 against ωB97M-V": {"on_each_member's_sign": {"agree": 3, "disagree": 0}, "on_each_pair's_order": {"agree": 3, "disagree": 0}, "mean_difference": -5.03, "mean_absolute_difference_as_percent_of_the_mean_size": 3.1, "mean_absolute_difference_in_changes_between_members_as_percent_of_their_mean_size": 0.5}, "LC-ωPBE-D3(BJ) against ωB97M-V": {"on_each_member's_sign": {"agree": 3, "disagree": 0}, "on_each_pair's_order": {"agree": 3, "disagree": 0}, "mean_difference": 17.7, "mean_absolute_difference_as_percent_of_the_mean_size": 10.9, "mean_absolute_difference_in_changes_between_members_as_percent_of_their_mean_size": 17.8}, "ωB97M-V in C-PCM against ωB97M-V": {"on_each_member's_sign": {"agree": 3, "disagree": 0}, "on_each_pair's_order": {"agree": 2, "disagree": 0, "too_close_to_tell": 1}, "mean_difference": 25.6, "mean_absolute_difference_as_percent_of_the_mean_size": 15.7, "mean_absolute_difference_in_changes_between_members_as_percent_of_their_mean_size": 37.0}}}, {"quantity": "the path's highest free energy above the separate reactants at 25 °C, in kJ/mol", "methods_and_checks": ["Each cluster is a free molecule, whose name gives the bond that breaks after a dash, or as atoms 1 and 2 of its SMILES, and one step's rate isn't a film's etch rate. The functionals' values are def2-TZVPD single points by PySCF 2.15.1, in SMD water unless another continuum is named, on B3LYP-D4's structures, which a learned potential proposed, and with B3LYP-D4's vibrations. Any CCSD(T) is Psi4 1.11's DLPNO, with MP2's correction to the basis limit and ωB97M-V's solvation. The separate reactants are the cluster alone, and the etchant with its waters, each at 1 mol/L but for water, which is pure. Every method's barrier is along the path whose top is the lowest found by ωB97M-V, though it may start from a minimum beside that path, and every method's highest free energy is on that same path, which needn't be the lowest by the other methods. These calculations missed their check against measurements. ωB97M-V's barriers are 13 kJ/mol (17%) off on average for molecules in water, and order 49 of 53 clearly different pairs rightly, but its differences are about as far off as the measured ones are large. Against films' etch rates it's 27 kJ/mol (30%) off for Si, Ge and their compounds, and 44 (54%) too low for metals' oxides. It orders only 24 of 35 clear pairs of films rightly, and wrongly makes nitride faster than silica in dilute HF, and Ge slower than Si in H₂O₂.", "The etchant's parts start together, and the cost of bringing them together from a dilute bath is left out."], "members": [{"member": "GeH₂(OH)–GeH₃", "ωB97M-V": 153.9, "PBE0-D3(BJ)": 155.5, "r²SCAN-D4": 148.8, "LC-ωPBE-D3(BJ)": 169.5, "ωB97M-V in C-PCM": 177.8}, {"member": "GeH(OH)₂–GeH₃", "ωB97M-V": 155.0, "PBE0-D3(BJ)": 158.8, "r²SCAN-D4": 153.7, "LC-ωPBE-D3(BJ)": 176.8, "ωB97M-V in C-PCM": 177.4}, {"member": "Ge(OH)₃–GeH₃", "ωB97M-V": 175.8, "PBE0-D3(BJ)": 174.2, "r²SCAN-D4": 170.8, "LC-ωPBE-D3(BJ)": 195.3, "ωB97M-V in C-PCM": 206.3}], "agreement": {"margin": 4.0, "all methods": {"on_each_member's_sign": {"agree": 3, "disagree": 0}, "on_each_pair's_order": {"agree": 2, "disagree": 0, "too_close_to_tell": 1}}, "PBE0-D3(BJ) against ωB97M-V": {"on_each_member's_sign": {"agree": 3, "disagree": 0}, "on_each_pair's_order": {"agree": 2, "disagree": 0, "too_close_to_tell": 1}, "mean_difference": 1.27, "mean_absolute_difference_as_percent_of_the_mean_size": 1.4, "mean_absolute_difference_in_changes_between_members_as_percent_of_their_mean_size": 24.7}, "r²SCAN-D4 against ωB97M-V": {"on_each_member's_sign": {"agree": 3, "disagree": 0}, "on_each_pair's_order": {"agree": 2, "disagree": 0, "too_close_to_tell": 1}, "mean_difference": -3.8, "mean_absolute_difference_as_percent_of_the_mean_size": 2.4, "mean_absolute_difference_in_changes_between_members_as_percent_of_their_mean_size": 17.4}, "LC-ωPBE-D3(BJ) against ωB97M-V": {"on_each_member's_sign": {"agree": 3, "disagree": 0}, "on_each_pair's_order": {"agree": 2, "disagree": 0, "too_close_to_tell": 1}, "mean_difference": 19.0, "mean_absolute_difference_as_percent_of_the_mean_size": 11.7, "mean_absolute_difference_in_changes_between_members_as_percent_of_their_mean_size": 28.3}, "ωB97M-V in C-PCM against ωB97M-V": {"on_each_member's_sign": {"agree": 3, "disagree": 0}, "on_each_pair's_order": {"agree": 2, "disagree": 0, "too_close_to_tell": 1}, "mean_difference": 25.6, "mean_absolute_difference_as_percent_of_the_mean_size": 15.8, "mean_absolute_difference_in_changes_between_members_as_percent_of_their_mean_size": 37.0}}}]}